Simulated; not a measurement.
{"reaction": "W(OH)Br4 + H2O → W(OH)2Br3 + HBr", "what": "Protolysis in the gas: the OH of H2O takes the place of Br on W, and that leaves with its H.", "about": "One reaction of two uncharged molecules in the gas. The first is a precursor for atomic layer or chemical vapour deposition, a fragment of one or the product of its earlier exchanges, and the other a co-reactant, etchant, by-product or radical that it may meet. Such reactions run where doses overlap, and are only analogues of those on a surface. The reaction was listed by rule, so the same pair may react faster in another way, and its molecules may never have been made. Each is taken as a monomer, though some, such as BH3 and many of Al's, dimerise. Formulas show which atoms are joined, and no multiple bonds.", "method": {"program": "PySCF 2.15.1, in Gaussian basis sets with density fitting. Elements beyond Kr have scalar-relativistic core potentials, and lighter ones no relativity.", "search": "The learned potential OrbMol-v2 searched each molecule's shapes, conformers and spins. It sought the path from random guesses with the bonds half made, and by drawing the free molecules together, and followed each saddle down on both sides. Isomers of one complex are taken to interconvert freely.", "structures": "The lowest few forms of each molecule and the lowest path's saddles were relaxed in ωB97X-D3(BJ), in def2-TZVP with def2-SVP on C and H. So were that path's intermediates, and the reactants' complex and the deepest one where the potential binds them by over 34 kJ/mol, in one whole spin. That functional also gave the harmonic vibrations (by finite differences), the dipoles, the Mayer bond orders and the Hirshfeld charges, whose free atoms are spherical, spin-restricted Hartree–Fock ones.", "energies": "Single points on those structures in def2-TZVPD, with no counterpoise correction. ωB97M-V is the main method, and each molecule has the spin that is lowest in it. Open shells are unrestricted, and so is a singlet saddle, pair's complex or molecule with a partly filled d shell, where ωB97X-D3(BJ) finds that lower. Those states were tested for stability only in that functional, from which the others start. The d⁰ molecules of Cr, Ru and Os were tested too, unless a doubt says otherwise, but are taken as open shells only where all four functionals prefer that by 8 kJ/mol or more, since exact exchange favours it. Other singlet molecules are restricted and untested. r²SCAN has no exact exchange, and usually puts barriers too low. Spin–orbit coupling is left out, but for the levels of free O, OH and halogen atoms, which are from separate first-order PBE0 runs in our DFT code.", "CCSD(T)": "On restricted Hartree–Fock orbitals with a frozen core, in def2-TZVPP, plus MP2's change on going to def2-QZVPP. It isn't extrapolated to a complete basis. Transition metals' outer s and p shells, and the d shells of Ga to Br and In to I, are correlated in these valence bases with no counterpoise correction, which overbinds their saddles and complexes (by up to 26 kJ/mol, or 39%, in a few tests in MP2).", "thermal_terms": "Ideal gases at 1 bar, of rigid rotors with unscaled harmonic vibrations, each in one conformer. The entropy of modes under about 100 cm⁻¹ is damped by Grimme's formula. All the methods share these terms.", "rates": "Transition-state theory from the free reactants over each saddle, with Eckart's tunnelling. That is in series with their meeting, as hard spheres 5 Å across, and with the products' parting, by detailed balance with such a meeting (or for a single product, with its falling apart at kT/h). They're forward rates, in the limit of high pressure, with any complex in a steady state. An error of 10 kJ/mol changes one eightfold at 300 °C. The shared entropies' error can be tenfold too, and isn't in the spread."}, "known_errors": ["Against measurements on small molecules, ωB97M-V missed three of our five marks. Its reaction enthalpies are off by 7 kJ/mol on average (8%) in 27 cases with no transition metal, which passed, and by 20 (24%) in 14 with one, which missed. Its 16 rates of abstraction are off threefold on average, which passed. Its 12 other rates are off twentyfold, and their changes between like cases by 106%, which missed. The worst are its only two of transition metals: Ti(NMe2)4 with NH3 is ten million times too slow, for no known reason, and Fe(CO)4 with H2, which changes spin, 20,000 times too fast. Its 20 activation energies are off by 7 kJ/mol (42%), which missed. In that order CCSD(T), which lacks that Ti case, is off by 6%, 16%, elevenfold, eightfold and 21%. Four more cases have no calculated rate. Nearly all the rates are of silanes and germanes, and none is of Mo, W, Ru, Rh or Ir, nor of an exchange between centres, a silylation, an addition to an oxo or a transfer of O.", "In 47 random cases with a rate, most of them small, a separate search from other random starts gave one over ten times higher in 1 (2%), by 300,000 times, and over ten times lower in 2.", "DFT refines only the potential's lowest saddle for a stage, unless that fails. "], "molecules": {"W(OH)Br4": {"spin": "doublet", "reacting_bonds": ["W–Br 2.43 Å, order 1.10"], "charges_e": ["W +0.50"], "dipole_D": 1.59, "symmetry_number": 1}, "H2O": {"spin": "singlet", "reacting_bonds": ["H–O 0.96 Å, order 1.00"], "dipole_D": 2.05, "symmetry_number": 2}, "W(OH)2Br3": {"spin": "doublet", "reacting_bonds": ["W–O 1.85 Å, order 1.27"], "charges_e": ["W +0.59"], "dipole_D": 2.04, "symmetry_number": 1}, "HBr": {"spin": "singlet", "reacting_bonds": ["H–Br 1.42 Å, order 0.99"], "dipole_D": 0.95, "symmetry_number": 1}}, "reaction_enthalpy_at_298_K_kJ_mol": {"ωB97M-V": -14.6, "PW6B95-D3(BJ)": -0.9, "PBE0-D3(BJ)": -0.8, "r²SCAN-D4": -9.2, "CCSD(T)": -5.8, "range": "13.8 kJ/mol, of values near zero", "signs": "too near zero to tell"}, "of_which_zero_point_kJ_mol": -5.6, "reaction_entropy_at_298_K_J_mol_K": -4.8, "ωB97M-V_reaction_free_energy_at_1_bar_kJ_mol": {"100 °C": -13.1, "200 °C": -13.0, "300 °C": -13.1, "400 °C": -13.3}, "paths": [{"whole_spin": "doublet", "tries": 288, "path": "The lowest found. A lower one may exist.", "stages": [{"saddle_between": "the reactants' complex and the products' complex, by descents in DFT", "imaginary_mode_cm-1": "637i", "enthalpy_over_the_free_reactants_at_298_K_kJ_mol": {"ωB97M-V": -0.2, "PW6B95-D3(BJ)": 7.8, "PBE0-D3(BJ)": 2.5, "r²SCAN-D4": -6.7, "range": "14.5 kJ/mol, of values near zero", "signs": "differ"}, "of_which_zero_point_kJ_mol": -4.3, "entropy_at_298_K_J_mol_K": -156.7, "parting": ["W–Br 2.84 Å, order 0.44", "H–O 1.46 Å, order 0.21"], "forming": ["W–O 1.98 Å, order 0.90", "H–Br 1.54 Å, order 0.71"], "charge_on_the_first_reactants_atoms_e": -0.03, "spin_on_them": 0.99, "structure_Å": "W 0.00 0.00 0.00; Br -0.50 -2.35 0.42; Br 0.05 2.47 -0.40; Br 0.85 0.30 2.21; Br -1.28 -0.35 -2.51; O 1.52 -0.23 -0.98; H 1.81 -0.03 -1.87; O -1.94 0.32 0.18; H -2.07 -0.03 -1.23; H -2.16 1.26 0.24"}], "lowest_complexes_found": [{"what": "the reactants' complex", "enthalpy_over_the_free_reactants_at_298_K_kJ_mol": {"ωB97M-V": -72.6, "PW6B95-D3(BJ)": -62.9, "PBE0-D3(BJ)": -62.3, "r²SCAN-D4": -62.8, "range": "10.3 kJ/mol, 16% of their mean size", "signs": "agree"}, "entropy_at_298_K_J_mol_K": -146.0, "parting": ["W–Br 2.47 Å, order 1.02", "H–O 0.97 Å, order 0.93"], "forming": ["W–O 2.25 Å, order 0.43", "H–Br 2.70 Å, order 0.00"], "charge_on_the_first_reactants_atoms_e": -0.22, "spin_on_them": 1.0}]}], "rates": {"°C": [100, 200, 300, 400], "log10_rate_constant_cm3_per_molecule_and_s": {"ωB97M-V": [-14.5, -14.3, -14.2, -14.1], "PW6B95-D3(BJ)": [-15.6, -15.2, -14.9, -14.7], "PBE0-D3(BJ)": [-14.8, -14.6, -14.4, -14.3], "r²SCAN-D4": [-13.7, -13.7, -13.7, -13.6], "range": [1.9, 1.5, 1.2, 1.1]}, "ωB97M-V_log10_chance_per_collision": [-5.2, -5.1, -5.0, -4.9], "ωB97M-V_limited_at_300_°C_by": "a saddle", "ωB97M-V_tunnelling_factor_at_the_highest_saddle": [1.3, 1.2, 1.1, 1.1]}, "doubts": ["An open 5d shell has strong spin–orbit coupling, which is left out, and can move these energies by tens of kJ/mol."], "run_times": ["search over shapes, conformers and spins, with the learned potential OrbMol-v2, 4 runs (2 to 8 atoms): 13 to 35 s each on 4 vCPUs (AMD EPYC, Intel Xeon).", "ωB97X-D3(BJ) relaxations and vibrations, and single points in four functionals, in PySCF, 2 runs (7 to 8 atoms): 5,583 to 9,922 s each on 16 vCPUs (AMD EPYC).", "ωB97X-D3(BJ) relaxations and vibrations, and single points in four functionals, in PySCF, 2 runs (2 to 3 atoms): 10 to 18 s each on 4 vCPUs (AMD EPYC).", "search for a reaction's path, with the learned potential OrbMol-v2, 2 runs (10 atoms): 202 to 425 s each on 16 vCPUs (AMD EPYC).", "ωB97X-D3(BJ) saddle search and vibrations, and single points in four functionals, in PySCF (10 atoms): 6,924 s on 16 vCPUs (Intel Xeon).", "ωB97X-D3(BJ) relaxation of a complex, its vibrations, and single points in four functionals, in PySCF (10 atoms): 2,236 s on 16 vCPUs (Intel Xeon).", "CCSD(T) in a triple-zeta basis, and MP2 in that and a quadruple-zeta one, in PySCF, 2 runs (7 to 8 atoms): 8,665 to 12,092 s each on 32 vCPUs (AMD EPYC).", "CCSD(T) in a triple-zeta basis, and MP2 in that and a quadruple-zeta one, in PySCF, 2 runs (2 to 3 atoms): 5 to 6 s each on 4 vCPUs (AMD EPYC)."]}